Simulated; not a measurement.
{"formula": "HgP2", "space_group": "P2_1/c", "property": "band gap", "method": {"name": "HSE06, without phonons or spin–orbit coupling, but for the values that name the coupling", "program": "dft", "known_error": "In our tests on 27 semiconductors to which it gave under 1 eV, HSE06 missed the measured gap by 0.2 eV on average."}, "notes": ["The change that spin–orbit coupling makes to the gap is from HSE06 made self-consistent with it.", "Coordinates of k are in the reciprocal axes of the conventional cell."], "caution": "The crystal's structure or ground state is in some doubt; see the notes after the results.", "structure": {"cell": {"a": 9.467, "b": 7.582, "c": 7.933, "beta": 102.1}, "sites": [["Hg", "4e", 0.0761, 0.2426, 0.3915], ["Hg", "4e", 0.4051, 0.5954, 0.2295], ["P", "4e", 0.0945, 0.7451, 0.9001], ["P", "4e", 0.2356, 0.5227, 0.4477], ["P", "4e", 0.2437, 0.5221, 0.9217], ["P", "4e", 0.3617, 0.5694, 0.7127]], "relaxed_in": "r²SCAN", "starting_structure": "a guess, made by putting other elements into another crystal's structure, and relaxing or resizing it with learned potentials"}, "values": {"band_gap_eV": 0.7, "gap_type": "indirect", "valence_top_at": "Γ", "conduction_bottom_at": "zone-boundary point k = (0.5, 0, 0)", "least_direct_gap_eV": 0.84, "least_direct_gap_at": "Γ", "band_gap_with_spin_orbit_eV": 0.71, "least_direct_gap_with_spin_orbit_eV": 0.85}, "ground_state": {"method": "r²SCAN", "program": "dft", "energy_above_hull_meV_per_atom": 16, "band_gap_eV": 0.28, "band_gap_with_spin_orbit_eV": 0.29, "magnetic_order": "none"}, "notes_on_the_results": {"notes": ["The coupling changes the ground state's gap by at most a third, and on average narrows its direct gaps by under a third of the least one, so the bands are taken not to be inverted by it.", "The remaining notes are on the crystal's structure and ground state.", "The crystal lies 16 meV per atom above another structure of this formula, one built by analogy with a form of CdP₂, in space group Pna2_1."]}, "run_times": {"this_property": ["HSE06 single point with band energies, 2 runs (24 atoms, 30 k-points): 33 s (bands at 5 k-points) and 45 s (bands at 3 k-points) on 32 vCPUs.", "HSE06 single point with band energies, 4 runs (24 atoms): from 21 s (8 k-points, bands at 5 k-points) to 48 s (8 k-points, bands at 3 k-points) on 16 vCPUs, summing to 2.0 min.", "HSE06+SOC single point (24 atoms, 18 k-points): 3.1 min on 32 vCPUs (Intel Xeon).", "HSE06+SOC single point with band energies (24 atoms, 18 k-points, bands at 7 k-points): 7.9 min on 32 vCPUs (Intel Xeon).", "Together these used 7.1 vCPU-hours."]}}